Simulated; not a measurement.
{"formula": "Fr5NbO4F2", "space_group": "Amm2", "property": "effective masses", "method": {"name": "r²SCAN+rVV10 without spin–orbit coupling or phonons, as the bare bands' conductivity masses, averaged over each edge's carriers at 300 K", "program": "The DFT code and BoltzTraP2 26.3.1"}, "notes": ["A carrier's mass is the harmonic mean over directions.", "The distance to the next band is the least at one k-point, among the states within 0.1 eV of the edge.", "Spin–orbit coupling on its heavy atoms can change the masses markedly.", "Coordinates of k are in the reciprocal axes of the conventional cell.", "The remaining notes are on the crystal's structure and ground state.", "Nearly all the compounds of Fr from which the hull is built are copies of like elements' compounds, so a missing competing phase is likelier than usual.", "In a wide-gap oxide of Ti, V, Nb, Ta, Mo or W, the gap in r²SCAN+rVV10 is typically 0 to 15% below the measured edge of absorption, by our tests."], "caution": "Some of these results are doubtful; see the notes after them.", "values": {"electron_mass_mₑ": 0.42, "electron_masses_by_direction_mₑ": {"along b": 0.4, "along c": 0.43, "along a": 0.45}, "electron_density_of_states_mass_mₑ": 0.42, "effective_density_of_conduction_states_at_300_K_per_cm3": 6.8e+18, "conduction_bottom_at": "Γ", "distance_to_the_next_conduction_band_eV": 1.34, "hole_mass_mₑ": 4.2, "hole_masses_by_direction_mₑ": {"along a": 1.5, "along b": 32, "along c": 48}, "hole_density_of_states_mass_mₑ": 11, "effective_density_of_valence_states_at_300_K_per_cm3": 9.4e+20, "valence_top_at": "zone-boundary point k = (0, 0.5, 0.5)", "distance_to_the_next_valence_band_eV": 0.0}, "structure": {"cell": {"a": 8.527, "b": 10.895, "c": 7.057}, "sites": [["Fr", "2a", 0, 0, 0], ["Fr", "8f", 0.2643, 0.1788, 0.4973], ["Nb", "2b", 0.5, 0, 0.0029], ["O", "4c", 0.3227, 0, 0.1556], ["O", "4e", 0.5, 0.1389, 0.8494], ["F", "4d", 0, 0.2315, 0.7562]], "relaxed_in": "r²SCAN+rVV10", "starting_structure": "a guess, made by putting other elements into another crystal's structure, with its cell estimated from like compounds, by learned potentials and a fit to DFT's volumes"}, "ground_state": {"method": "r²SCAN+rVV10", "program": "dft", "energy_above_hull_meV_per_atom": 31, "magnetic_order": "none"}, "notes_on_the_results": {"notes": ["The valence band comes within 0.02 eV of its top at Γ too."], "on_the_method": {"known_error": "We have no test on bands as narrow as its holes', whose masses depend strongly on the functional, and whose real carriers often hop as small polarons, while in our tests the electrons' masses of 12 semiconductors were 8% off HSE06's."}}, "run_times": {"this_property": ["r²SCAN+rVV10 single point with band energies, 5 runs (12 atoms, 32 k-points): from 37 s (bands at 37 k-points) to 2.4 min (bands at 320 k-points) on 16 vCPUs (Intel Xeon), summing to 7.3 min.", "r²SCAN+rVV10 single point with band energies (12 atoms, 32 k-points, bands at 27 k-points): 98 s on 4 vCPUs (Intel Xeon).", "BoltzTraP2, band interpolation and Boltzmann transport (12 atoms, 7 bands, 494 irreducible k-points): 15 s on 4 vCPUs (AMD EPYC).", "Together these used 2.1 vCPU-hours."]}}